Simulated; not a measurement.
{"formula": "Cu2MgSn3S8", "space_group": "R-3m", "property": "Seebeck coefficient against doping and temperature", "of": {"carriers": "holes"}, "method": {"name": "Boltzmann equation at a constant relaxation time, on r²SCAN's bands with spin–orbit coupling", "program": "The DFT code and BoltzTraP2 26.3.1", "known_error": "In our tests on 18 doped crystals with gaps under 1 eV in r²SCAN, it missed 76 measured coefficients by 24 μV/K in the median, and nine in ten by under 100."}, "notes": ["BoltzTraP2 interpolated the bands from 292 k-points that symmetry leaves distinct, and misses further points near the edges by about 2 meV.", "Each mass is that of one parabolic band with as many holes and the same conductivity or Seebeck coefficient. Those are of the holes alone, and count the undoped crystal's own among them.", "The values without an axis are for grains of all orientations side by side.", "While one sign of carrier conducts, the coefficient depends on how the relaxation time changes with energy, and not on its length. The second set of values has scattering in proportion to the density of states, which in doped crystals missed measurements by more, nearly always falling short, and sometimes had the wrong sign.", "Doping only moves the Fermi level in the static crystal's bands, which is crude at 10²¹ per cm³. Phonon drag and polarons are left out, and whether the crystal can be so doped or so heated isn't calculated.", "The remaining notes are on the crystal's structure and ground state.", "r²SCAN puts Cu's and Ag's filled d levels too high, so such a compound's gap is typically 0.6 to 1.1 eV too narrow, and can close."], "caution": "Some of these results are doubtful; see the notes after them.", "values": {"net_doping_per_cm3": [1e+18, 1e+19, 1e+20, 1e+21], "seebeck_coefficient_microvolt_per_K": {"300 K": [716, 518, 321, 131], "600 K": [723, 577, 379, 181], "900 K": [-204, 362, 406, 211]}, "seebeck_coefficient_with_scattering_by_density_of_states_microvolt_per_K": {"300 K": [662, 464, 271, 104], "600 K": [-389, 503, 353, 162], "900 K": [-372, -386, 279, 192]}, "seebeck_coefficient_by_axis_microvolt_per_K": {"a": {"300 K": [709, 511, 314, 127], "600 K": [726, 573, 375, 178], "900 K": [-177, 380, 404, 209]}, "c": {"300 K": [741, 543, 344, 145], "600 K": [714, 588, 390, 190], "900 K": [-260, 315, 413, 217]}}, "conductivity_over_relaxation_time_1e18_per_ohm_m_s": {"300 K": [0.024, 0.24, 2.4, 21], "600 K": [0.018, 0.17, 1.7, 16], "900 K": [0.15, 0.18, 1.3, 12]}, "conductivity_over_relaxation_time_by_axis_1e18_per_ohm_m_s": {"a": {"300 K": [0.028, 0.28, 2.7, 23], "600 K": [0.02, 0.19, 1.9, 17], "900 K": [0.15, 0.19, 1.5, 13]}, "c": {"300 K": [0.016, 0.16, 1.6, 16], "600 K": [0.014, 0.13, 1.3, 13], "900 K": [0.15, 0.15, 1.1, 10]}}, "undoped_seebeck_coefficient_microvolt_per_K": {"600 K": -332, "900 K": -276}, "undoped_seebeck_coefficient_with_scattering_by_density_of_states_microvolt_per_K": {"600 K": -545, "900 K": -359}, "undoped_seebeck_coefficient_by_axis_microvolt_per_K": {"a": {"600 K": -286, "900 K": -254}, "c": {"600 K": -422, "900 K": -322}}, "undoped_conductivity_over_relaxation_time_1e18_per_ohm_m_s": {"600 K": 0.0072, "900 K": 0.17}, "undoped_conductivity_over_relaxation_time_by_axis_1e18_per_ohm_m_s": {"a": {"600 K": 0.0071, "900 K": 0.17}, "c": {"600 K": 0.0073, "900 K": 0.16}}, "undoped_carriers_of_each_sign_per_cm3": {"600 K": 1e+17, "900 K": 2.8e+18}, "fermi_level_below_the_valence_band_top_eV": {"300 K": [-0.15, -0.09, -0.03, 0.04], "600 K": [-0.37, -0.25, -0.13, 0.01], "900 K": [-0.5, -0.41, -0.24, -0.05]}, "conductivity_mass_in_electron_masses": {"300 K": [1.2, 1.2, 1.2, 1.4], "600 K": [1.6, 1.6, 1.6, 1.8], "900 K": [2.1, 2.1, 2.1, 2.3]}, "seebeck_mass_in_electron_masses": {"300 K": [5.6, 5.6, 5.6, 5.1], "600 K": [4.5, 4.4, 4.4, 4.1], "900 K": [3.8, 3.8, 3.7, 3.5]}, "highest_power_factor_over_relaxation_time_1e10_W_per_m_K2_s": {"300 K": 39, "600 K": 52, "900 K": 55}, "doping_at_that_power_factor_per_cm3": {"300 K": 6e+20, "600 K": 9e+20, "900 K": 1e+21}, "seebeck_coefficient_at_that_power_factor_microvolt_per_K": {"300 K": 177, "600 K": 188, "900 K": 211}, "gap_of_these_bands_eV": 0.76}, "structure": {"cell": {"a": 7.408, "c": 17.951}, "sites": [["Cu", "6c", 0, 0, 0.388], ["Mg", "3a", 0, 0, 0], ["Sn", "9d", 0.5, 0, 0.5], ["S", "6c", 0, 0, 0.2509], ["S", "18h", 0.1606, 0.8394, 0.0849]], "relaxed_in": "r²SCAN", "starting_structure": "a guess, made by putting other elements into another crystal's structure, and relaxing or resizing it with learned potentials"}, "ground_state": {"method": "r²SCAN", "program": "dft", "energy_above_hull_meV_per_atom": 0, "magnetic_order": "none"}, "notes_on_the_results": {"notes": ["The undoped crystal's own electrons and holes change the coefficient by 10 μV/K or more up to 10¹⁸ per cm³ at 600 K and up to 10¹⁹ at 900 K, and the second set's often at heavier doping and lower temperature too. Those values, of which some even have their sign reversed, hang on the gap, and on giving electrons and holes the same relaxation time. r²SCAN usually makes a gap too narrow. HSE06 gives these bands a gap of 1.40 eV.", "The bands have a gap of 0.76 eV, against a gap of 0.76 eV without spin–orbit coupling.", "Within 0.3 eV of their top, the valence bands have maxima at a point near k = (0.18, 0, 0.83) (6 valleys), at a point near k = (0.2, 0.2, 0) (6 valleys, 0.02 eV lower), at Γ (one valley, 0.10 eV lower), at the zone-boundary point k = (0, 0, 1.5) (one valley, 0.24 eV lower) and further off at other points. Here k is in the reciprocal axes of the conventional cell. Valleys with a barrier of under 15 meV between them count as one.", "The undoped values hang on the gap, and the coefficient above all on the assumption that electrons and holes have the same relaxation time. At 300 K the gap is too wide for the sums to give them.", "The highest power factor is sought among the dopings of 10¹⁷ to 10²¹ per cm³ that give the coefficient the carriers' own sign, and leave the Fermi level within 0.5 eV of the gap. At 900 K it is still rising at one of those limits.", "The remaining notes are on the crystal's structure and ground state.", "The crystal's relaxation moved far from the starting structure."]}, "run_times": {"this_property": ["r²SCAN+SOC single point with band energies, 4 runs (14 atoms, 4×4×4 k-mesh): from 9 s (bands at 3 k-points) to 64 s (bands at 193 k-points) on 16 vCPUs (AMD EPYC), summing to 2.0 min.", "BoltzTraP2, band interpolation and Boltzmann transport (14 atoms, 14 bands, 292 irreducible k-points): 9 s on 4 vCPUs (AMD EPYC).", "BoltzTraP2, band interpolation and search for valleys (14 atoms, 14 bands, 292 irreducible k-points): 7 s on 4 vCPUs (AMD EPYC).", "Together these used 33 vCPU-minutes."]}}